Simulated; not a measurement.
{"formula": "Y3Ir4P4", "space_group": "Immm", "property": "Bader charges", "method": {"name": "r²SCAN, with Bader's analysis of the density", "program": "our DFT code", "known_error": "In our tests on over 100 crystals, our DFT code's and VASP's mean charges of an element differed by 0.01 e in the median, and by about 0.3 e at most, in perchlorates, where our DFT code's match a calculation with all the electrons."}, "notes": ["Sites are numbered by element in the order of the structure's list, and are given only where an element's atoms differ by 0.05 e or more.", "A Bader charge is not an oxidation state: in a salt it's usually smaller, and in an alloy it also counts how the atoms share the space.", "Our own script averages the atoms' charges, and gives any maximum of the density on a bond between two like atoms of a non-metal or metalloid to those atoms.", "Electrons between the atoms, as in an electride, count as an atom's unless the density has a maximum there.", "The values leave out spin–orbit coupling."], "values": {"mean_charges_e": {"Y": 1.82, "Ir": -0.87, "P": -0.49}, "charges_of_unlike_sites_e": {"Ir1": -0.56, "Ir2": -1.18, "P1": -0.73, "P2": -0.26}, "mean_basin_volumes_Å3": {"Y": 14.0, "Ir": 20.4, "P": 16.4}}, "structure": {"cell": {"a": 3.931, "b": 4.049, "c": 23.795}, "sites": [["Y", "2a", 0, 0, 0], ["Y", "4j", 0.5, 0, 0.3543], ["Ir", "4i", 0, 0, 0.2456], ["Ir", "4j", 0.5, 0, 0.0951], ["P", "4i", 0, 0, 0.4507], ["P", "4j", 0.5, 0, 0.1912]], "relaxed_in": "r²SCAN", "starting_structure": "a guess, made by putting other elements into another crystal's structure, and relaxing or resizing it with learned potentials"}, "ground_state": {"method": "r²SCAN", "program": "our DFT code", "energy_above_hull_meV_per_atom": 18, "magnetic_order": "none"}, "run_times": {"this_property": ["Our DFT code, r²SCAN single point with Bader charges (11 atoms, 560 k-points): 12 s on 16 vCPUs (AMD EPYC)."]}}